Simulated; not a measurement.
{"series": "Ordered monolayers: R = 11-aminoundecyl; bare α-Al₂O₃(0001); 5.11 molecules per nm²", "what_changes": "the head", "about": "These values are gathered from the members' own records, and the series may have further members that aren't given here. A pair of members is compared in the methods that have both. The methods disagree on it if two put it in opposite orders, each by more than any stated margin, and it's otherwise too close to tell if one is within that margin. Signs are counted likewise. A percentage is null where the mean size is within the margin. Agreement between methods doesn't show that they're right.", "quantities": [{"quantity": "the energy of the equation, per molecule, in eV", "methods_and_checks": ["Plane-wave PAW DFT in VASP 6.6.1, at 0 K with no vibrations. rev-vdW-DF2 relaxed the structures, and r²SCAN+rVV10, optB88-vdW and BEEF-vdW are single points on those. These calculations missed our marks against measured monolayers, as their changes of work function are off by 69 to 87%, mostly too negative, and their energies are unchecked. A second, harder search of 55 random layers found a packing over 0.1 eV lower for 3 of them, by up to 0.3 eV (16%). It moved their changes of work function, which depend strongly on the packing, by about 0.14 eV (12%) on average, and by up to 1.6 eV."], "members": [{"member": "R–COOH → RCOO* + H*", "rev-vdW-DF2": -3.07, "r²SCAN+rVV10": -3.22, "optB88-vdW": -3.62, "BEEF-vdW": -2.56}, {"member": "R–PO(OH)₂ → RPO₃H* + H*", "note": "Protons moved as it relaxed. In each cell the molecules have given 2 to the face, where by the equation they give 1. The values are of the relaxed structure. One of the face's Al has moved by 1.9 Å under the layer, and the values include that change of the face.", "rev-vdW-DF2": -4.3, "r²SCAN+rVV10": -4.67, "optB88-vdW": -4.9, "BEEF-vdW": -3.4}, {"member": "R–SH → RS* + H*", "rev-vdW-DF2": -2.33, "r²SCAN+rVV10": -2.42, "optB88-vdW": -2.81, "BEEF-vdW": -1.81}], "agreement": {"margin": 0.1, "all methods": {"on_each_member's_sign": {"agree": 3, "disagree": 0}, "on_each_pair's_order": {"agree": 3, "disagree": 0}}, "r²SCAN+rVV10 against rev-vdW-DF2": {"on_each_member's_sign": {"agree": 3, "disagree": 0}, "on_each_pair's_order": {"agree": 3, "disagree": 0}, "mean_difference": -0.203, "mean_absolute_difference_as_percent_of_the_mean_size": 6.3, "mean_absolute_difference_in_changes_between_members_as_percent_of_their_mean_size": 14.2}, "optB88-vdW against rev-vdW-DF2": {"on_each_member's_sign": {"agree": 3, "disagree": 0}, "on_each_pair's_order": {"agree": 3, "disagree": 0}, "mean_difference": -0.543, "mean_absolute_difference_as_percent_of_the_mean_size": 16.8, "mean_absolute_difference_in_changes_between_members_as_percent_of_their_mean_size": 6.1}, "BEEF-vdW against rev-vdW-DF2": {"on_each_member's_sign": {"agree": 3, "disagree": 0}, "on_each_pair's_order": {"agree": 3, "disagree": 0}, "mean_difference": 0.643, "mean_absolute_difference_as_percent_of_the_mean_size": 19.9, "mean_absolute_difference_in_changes_between_members_as_percent_of_their_mean_size": 19.8}}}, {"quantity": "the change of work function, in eV", "methods_and_checks": ["Plane-wave PAW DFT in VASP 6.6.1, at 0 K with no vibrations. rev-vdW-DF2 relaxed the structures, and r²SCAN+rVV10, optB88-vdW and BEEF-vdW are single points on those. These calculations missed our marks against measured monolayers, as their changes of work function are off by 69 to 87%, mostly too negative, and their energies are unchecked. A second, harder search of 55 random layers found a packing over 0.1 eV lower for 3 of them, by up to 0.3 eV (16%). It moved their changes of work function, which depend strongly on the packing, by about 0.14 eV (12%) on average, and by up to 1.6 eV."], "members": [{"member": "R–COOH → RCOO* + H*", "rev-vdW-DF2": -0.54, "r²SCAN+rVV10": -0.48, "optB88-vdW": -0.53, "BEEF-vdW": -0.41}, {"member": "R–PO(OH)₂ → RPO₃H* + H*", "note": "Protons moved as it relaxed. In each cell the molecules have given 2 to the face, where by the equation they give 1. The values are of the relaxed structure. One of the face's Al has moved by 1.9 Å under the layer, and the values include that change of the face.", "rev-vdW-DF2": -0.34, "r²SCAN+rVV10": -0.21, "optB88-vdW": -0.32, "BEEF-vdW": -0.18}, {"member": "R–SH → RS* + H*", "rev-vdW-DF2": 0.14, "r²SCAN+rVV10": 0.26, "optB88-vdW": 0.16, "BEEF-vdW": 0.29}], "agreement": {"margin": 0.3, "all methods": {"on_each_member's_sign": {"agree": 1, "disagree": 0, "too_close_to_tell": 2}, "on_each_pair's_order": {"agree": 2, "disagree": 0, "too_close_to_tell": 1}}, "r²SCAN+rVV10 against rev-vdW-DF2": {"on_each_member's_sign": {"agree": 1, "disagree": 0, "too_close_to_tell": 2}, "on_each_pair's_order": {"agree": 2, "disagree": 0, "too_close_to_tell": 1}, "mean_difference": 0.103, "mean_absolute_difference_as_percent_of_the_mean_size": 30.4, "mean_absolute_difference_in_changes_between_members_as_percent_of_their_mean_size": 10.3}, "optB88-vdW against rev-vdW-DF2": {"on_each_member's_sign": {"agree": 2, "disagree": 0, "too_close_to_tell": 1}, "on_each_pair's_order": {"agree": 2, "disagree": 0, "too_close_to_tell": 1}, "mean_difference": 0.0167, "mean_absolute_difference_as_percent_of_the_mean_size": 4.9, "mean_absolute_difference_in_changes_between_members_as_percent_of_their_mean_size": 1.5}, "BEEF-vdW against rev-vdW-DF2": {"on_each_member's_sign": {"agree": 1, "disagree": 0, "too_close_to_tell": 2}, "on_each_pair's_order": {"agree": 2, "disagree": 0, "too_close_to_tell": 1}, "mean_difference": 0.147, "mean_absolute_difference_as_percent_of_the_mean_size": 43.1, "mean_absolute_difference_in_changes_between_members_as_percent_of_their_mean_size": 4.4}}}]}